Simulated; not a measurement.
{"formula": "Ba2BiO4", "space_group": "P1", "property": "surface energy and band edges", "of": {"face": "(1 0 0)", "terminations": ["half a plane of BiO2, with BaO at 0.59 Å beneath it as cut", "half a plane of BiO2, with Ba at 0.55 Å beneath it as cut"]}, "method": {"name": "r²SCAN on a slab", "program": "dft"}, "notes": ["The cut leaves half of one plane on each side, and a face that ends in a whole plane can have very different values.", "The slab's two sides differ, so its energy and stress are their means, and any pair of numbers is in the order of the terminations.", "The slab is bare and stoichiometric. A learned potential (PET-OMat) chose its cut and starting positions, from which r²SCAN relaxed it, with its middle held.", "The values leave out spin–orbit coupling."], "caution": "Some of these results are doubtful; see the notes after them.", "structure": {"cell": {"a": 6.223, "b": 6.202, "c": 14.113, "alpha": 102.58, "beta": 102.72, "gamma": 90.15}, "sites": [["Ba", "1a", 0, 0, 0], ["Ba", "1a", 0.0765, 0.5949, 0.2049], ["Ba", "1a", 0.2571, 0.7192, 0.4988], ["Ba", "1a", 0.3608, 0.33, 0.7046], ["Ba", "1a", 0.4715, 0.4784, 0.9981], ["Ba", "1a", 0.6008, 0.0655, 0.2035], ["Ba", "1a", 0.7262, 0.2461, 0.4979], ["Ba", "1a", 0.8286, 0.8477, 0.7054], ["Bi", "1a", 0.1631, 0.1576, 0.3516], ["Bi", "1a", 0.413, 0.9102, 0.8515], ["Bi", "1a", 0.6667, 0.6575, 0.3515], ["Bi", "1a", 0.916, 0.408, 0.8518], ["O", "1a", 0.0535, 0.4441, 0.023], ["O", "1a", 0.0491, 0.0437, 0.1922], ["O", "1a", 0.1678, 0.1463, 0.8376], ["O", "1a", 0.1688, 0.6629, 0.84], ["O", "1a", 0.2688, 0.275, 0.5112], ["O", "1a", 0.3658, 0.8406, 0.6916], ["O", "1a", 0.3941, 0.3863, 0.3307], ["O", "1a", 0.4061, 0.9184, 0.3534], ["O", "1a", 0.4531, -0.003, 0.0111], ["O", "1a", 0.63, 0.6256, 0.1806], ["O", "1a", 0.6601, 0.1586, 0.8648], ["O", "1a", 0.6593, 0.6765, 0.8617], ["O", "1a", 0.7124, 0.6956, 0.5205], ["O", "1a", 0.7844, 0.2838, 0.683], ["O", "1a", 0.9218, 0.398, 0.3492], ["O", "1a", 0.9362, 0.9281, 0.3752]], "relaxed_in": "r²SCAN", "starting_structure": "a guess, made by putting other elements into another crystal's structure, and relaxing or resizing it with learned potentials", "slab": {"atoms": 168, "thickness_A": 18.2, "surface_cell": {"a": 12.4, "b": 14.11, "gamma": 102.6}}}, "values": {"mean_surface_energy_J_per_m2": null, "ionisation_energy_eV": null, "electron_affinity_eV": null}, "ground_state": {"method": "r²SCAN", "program": "dft", "energy_above_hull_meV_per_atom": 0, "magnetic_order": "none"}, "notes_on_the_results": {"notes": ["More than 3.5 Å below the face, neighbouring atoms move 0.5 Å against each other as the slab relaxes, so it may no longer be a piece of this crystal. So its figures are unreliable, and none is given as a value.", "The cut breaks 12.9 Ba–O (2.71 to 3.34 Å) and 5.9 Bi–O (2.11 to 2.27 Å) bonds per nm², besides 5.9 Ba–O (3.39 to 3.54 Å) contacts, for the two new faces together.", "The remaining notes are on the crystal's structure and ground state.", "In r²SCAN, a gap as narrow as this crystal's is often half the real one, or less."], "on_the_method": {"known_error": "None applies, since it gives no value."}}, "run_times": {"this_property": ["The learned potential PET-OMat, first guess at the structure, which DFT may not use (28 atoms): 10 s on 4 vCPUs (AMD EPYC).", "The learned potential PET-OMat, screening and relaxations of candidate slabs, 4 runs (at most 128 atoms): from 2.2 min (1 face) to 12 min (16 faces) on 16 vCPUs (AMD EPYC), summing to 24 min.", "r²SCAN single point, 29 runs: from 30 s (28 atoms, 25 k-points, cell with vacuum) to 30 min (168 atoms, 20 k-points, cell with vacuum) on 16 vCPUs, summing to 3.7 h.", "r²SCAN single point (28 atoms, 9 k-points, cell with vacuum): 43 s on 4 vCPUs (AMD EPYC).", "r²SCAN relaxation in a fixed cell, 11 runs (cell with vacuum): from 55 s (28 atoms, 16 k-points, 8 steps) to 21 min (168 atoms, 9 k-points, 14 steps) on 16 vCPUs (AMD EPYC), summing to 85 min.", "r²SCAN single point with band energies, 6 runs: from 22 s (28 atoms, 36 k-points, bands at 1 k-point) to 22 min (168 atoms, 20 k-points, bands at 14 k-points, cell with vacuum) on 16 vCPUs (AMD EPYC), summing to 66 min.", "HSE06 single point with band energies (28 atoms, 32 k-points, bands at 4 k-points): 93 s on 32 vCPUs (AMD EPYC).", "HSE06 single point (28 atoms, 9 k-points, cell with vacuum): 12 min on 16 vCPUs (AMD EPYC).", "HSE06 single point (112 atoms, 4 k-points, cell with vacuum): 2.0 h on 32 vCPUs (AMD EPYC).", "Together these used 174 vCPU-hours.", "These runs were for 7 cuts of its faces together."]}}